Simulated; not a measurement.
{"formula": "NaCmMo2O8", "space_group": "I-4", "property": "effective masses", "method": {"name": "r²SCAN without spin–orbit coupling or phonons, as the bare bands' conductivity masses, averaged over each edge's carriers at 300 K", "program": "The DFT code and BoltzTraP2 26.3.1"}, "notes": ["A carrier's mass is the harmonic mean over directions.", "The distance to the next band is the least at one k-point, among the states within 0.1 eV of the edge.", "The moments are held in their order, which a real crystal may have lost at 300 K. Another order, even of nearly the same energy, can halve or double a heavy mass.", "In reality an actinide's 5f bands are much changed by spin–orbit coupling and by correlation, which are left out, so the figures for any edge that is made of them are only a rough guide.", "The remaining notes are on the crystal's structure and ground state.", "Nearly all the compounds of Cm from which the hull is built are copies of like elements' compounds, so a missing competing phase is likelier than usual.", "In a wide-gap oxide of Ti, V, Nb, Ta, Mo or W, the gap in r²SCAN is typically 0 to 15% below the measured edge of absorption, by our tests.", "With spin–orbit coupling a gap in r²SCAN is usually too narrow, so it needn't be nearer the real one than the gap without.", "r²SCAN can choose the wrong magnetic order, or give one to a crystal that really has none."], "caution": "Some of these results are doubtful; see the notes after them.", "values": {"electron_mass_mₑ": 2.3, "electron_masses_by_direction_mₑ": {"in the ab plane": 1.6, "along c": 26}, "electron_density_of_states_mass_mₑ": 3.7, "effective_density_of_conduction_states_at_300_K_per_cm3": 1.8e+20, "distance_to_the_next_conduction_band_of_its_spin_eV": 0.16, "hole_mass_mₑ": 16, "hole_masses_by_direction_mₑ": {"in the ab plane": 12, "along c": 43}, "hole_density_of_states_mass_mₑ": 12, "effective_density_of_valence_states_at_300_K_per_cm3": 1e+21, "distance_to_the_next_valence_band_of_its_spin_eV": 0.13}, "structure": {"cell": {"a": 5.263, "c": 11.435}, "sites": [["Na", "2a", 0, 0, 0], ["Cm", "2c", 0, 0.5, 0.25], ["Mo", "2b", 0, 0, 0.5], ["Mo", "2d", 0, 0.5, 0.75], ["O", "8g", 0.1442, 0.2392, 0.4128], ["O", "8g", 0.1541, 0.7416, 0.8321]], "relaxed_in": "r²SCAN", "starting_structure": "a guess, made by putting other elements into another crystal's structure, with its cell estimated from like compounds, by learned potentials and a fit to DFT's volumes"}, "ground_state": {"method": "r²SCAN", "program": "dft", "energy_above_hull_meV_per_atom": 0, "magnetic_order": "antiferromagnetic"}, "notes_on_the_results": {"notes": ["The magnetic cell is twice as large as the crystal's primitive cell. That folds the bands, so the next band can be the same one, brought from another wavevector."], "on_the_method": {"known_error": "We have no test on magnets or on bands as narrow as its holes', whose masses depend strongly on the functional, and whose real carriers often hop as small polarons."}}, "run_times": {"this_property": ["r²SCAN single point with band energies, 6 runs (24 atoms, 128 k-points, spin-polarised): from 1.7 min (bands at 1 k-point) to 7.0 min (bands at 320 k-points) on 16 vCPUs (Intel Xeon), summing to 22 min.", "BoltzTraP2, band interpolation and Boltzmann transport (24 atoms, 22 bands, 377 irreducible k-points): 12 s on 4 vCPUs (AMD EPYC).", "Together these used 5.9 vCPU-hours."]}}